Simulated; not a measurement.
{"formula": "Zr6PdGe2", "space_group": "P-62m", "property": "Bader charges", "method": {"name": "r²SCAN, with Bader's analysis of the density", "program": "our DFT code", "known_error": "In our tests on over 100 crystals, our DFT code's and VASP's mean charges of an element differed by 0.01 e in the median, and by about 0.3 e at most, in perchlorates, where our DFT code's match a calculation with all the electrons."}, "notes": ["Sites are numbered by element in the order of the structure's list, and are given only where an element's atoms differ by 0.05 e or more.", "A Bader charge is not an oxidation state: in a salt it's usually smaller, and in an alloy it also counts how the atoms share the space.", "Our own script averages the atoms' charges, and gives any maximum of the density on a bond between two like atoms of a non-metal or metalloid to those atoms.", "Electrons between the atoms, as in an electride, count as an atom's unless the density has a maximum there."], "structure": {"cell": {"a": 7.634, "c": 3.629}, "sites": [["Zr", "3f", 0.4112, 0, 0], ["Zr", "3g", 0.7379, 0, 0.5], ["Pd", "1a", 0, 0, 0], ["Ge", "2d", "1/3", "2/3", 0.5]], "relaxed_in": "r²SCAN", "starting_structure": "a guess, made by putting other elements into a known structure and scaling its cell"}, "values": {"mean_charges_e": {"Zr": 1.0, "Pd": -2.21, "Ge": -1.9}, "charges_of_unlike_sites_e": {"Zr1": 0.98, "Zr2": 1.03}, "mean_basin_volumes_Å3": {"Zr": 17.7, "Pd": 25.2, "Ge": 25.8}}, "ground_state": {"method": "r²SCAN", "program": "our DFT code", "energy_above_hull_meV_per_atom": 71, "magnetic_order": "none"}, "run_times": {"this_property": ["Our DFT code, r²SCAN single point with Bader charges (9 atoms, 686 k-points): 38 s on 4 vCPUs (AMD EPYC)."]}}